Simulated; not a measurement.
{"material": "Cmcm NiB(110) on Pca2₁ CoAsS(010)", "family": "metals on semiconductors and insulators", "design": {"substrate": "CoAsS", "film": "NiB", "fit": 1}, "method": "One abrupt interface between two stoichiometric slabs in vacuum, at 0 K, with the film strained to the substrate. Indices are on the axes of each space group's standard setting. Each crystal was relaxed beforehand in r²SCAN+rVV10 in VASP. The learned potential PET-MAD ranked its faces and endings, and with D3 chose the arrangement, and but for magnetic metals and some other magnets set the film's thinning and inner displacements and each slab's far face, which DFT holds as they are. r²SCAN+rVV10 in our DFT code (PAW, 480 eV, dipole correction) relaxed up to 6 Å on each side of the interface, and the same atoms of each slab alone, for up to three pairs of endings. The values are those of the pair with the highest work of separation less the cost of its two cuts, which is the potential's less what the bare slabs gain in DFT. That pair's bare film is then compared, by its shape, with a table, made once beforehand, of the substrates that this library's calculations relaxed for the same cut of its face. Here the most like of them lies clearly above the lowest in a cell that tiles this one, of those with no more paired anions. So the film is also started from that lowest slab, strained to fit, and relaxed and run in the same way as the search's. It ends 0.20 J/m² lower, so the work of separation, the film's bare levels and the dipole are that film's. Band edges are those of the unstrained bulk crystals in HSE06, plus any spin–orbit shift, lined up by the atoms' potentials in each slab's middle, and followed to the interface along any field there. The spin–orbit shifts of CoAsS are from r²SCAN in VASP.", "check_against_measurements": {"summary": "The barriers were compared with published measurements on 249 pairs, whatever face was measured and with a pair's two barriers related by its measured gap, and were 0.45 eV off for electrons and 0.53 for holes (root mean square), with the largest misses on wide gaps. Their differences between two substrates under one metal beat predicting none, though for electrons only narrowly without the gaps of over 5 eV, but those between two metals on one substrate didn't: they were 0.44 eV off against 0.38, though 70% of those measured at 0.2 eV or more had the right sign. The works were compared with those of 62 pairs, mostly from liquid drops on ceramics or glass and then raised by 28% (the median by which the solid metals' calculated surface energies exceed their liquids' measured surface tensions), and were 0.76 J/m² too high on average, most of all on nitrides, SiC and diamond, and their differences were worse than predicting none (1.04 against 0.54 J/m²). The dipole is unchecked. Where two metals' barriers were calculated to differ by 0.65 eV or more, the measured difference was typically a third of that, so a ranking of metals is the calculation's, and may not hold in real contacts. The 25 electron barriers that were calculated at 0.6 eV or less, with 1.5 eV or more for holes, were 0.5 eV too low on average. About a fifth of the library was added after this comparison: most of its magnets, ordered alloys and semimetals, every crystal of over 24 atoms, and those with Pr, Nd or a noble gas. Eleven electron barriers with those metals, seven of them Cr's, were then 0.77 eV off, or 0.43 without Cr on BN, which was 2.2 eV too low. Three more were stopped unfinished.", "properties": {"electron barrier": {"bar": "missed, with an error in a change of substrate of 0.63 eV, against a bar of 0.40 and 1.31 for predicting no change", "least_change_taken_as_resolved": "0.65 eV"}, "hole barrier": {"bar": "missed, with an error in a change of substrate of 0.80 eV, against a bar of 0.40 and 1.71 for predicting no change", "least_change_taken_as_resolved": "0.8 eV"}}, "failed": {"a barrier's change between two metals on one substrate": "an error of 0.44 eV, against a bar of 0.40 and 0.38 for predicting no change", "work of separation": "an error in a change of 1.04 J/m², against a bar of 0.45 and 0.54 for predicting no change"}}, "known_limit": "Against measurements of liquid metals on crystals with a gap, this method's works of separation did worse than predicting no change. They are those of ideal, clean faces, and can be many times the measured ones, above all on diamond, SiC and nitrides.", "warnings": ["Nothing tests how far the two crystals would react in time, or whether this interface could be grown. Other faces, endings or oxygen contents can give very different values."], "caution": "Some of these results are doubtful; see the notes after them.", "substrate": {"formula": "CoAsS", "space_group": "Pca2_1", "lattice_lengths_A": [5.544, 5.55, 5.539], "face": "(010)", "cells_in_the_ending": 1, "outer_planes_before_relaxing": "S₂, Co₂ at 0.6 Å, As₂ at 1.3 Å, As₂ at 2.8 Å", "on_the_relaxed_bare_face": "each element's outermost atom lies at a depth of 0.0 Å for S, 0.7 Å for Co and 1.2 Å for As", "hse06_gap_eV": 1.74, "r2scan_rvv10_gap_without_spin_orbit_coupling_eV": 1.12, "spin_orbit_coupling_included": true, "bare_ionisation_energy_eV": 6.08, "bare_electron_affinity_eV": 4.34}, "film": {"formula": "NiB", "space_group": "Cmcm", "lattice_lengths_A": [2.908, 7.304, 2.959], "face": "(110)", "cells_in_the_ending": 1, "outer_planes_before_relaxing": "Ni, B at 0.8 Å, B at 1.1 Å, Ni at 1.9 Å", "on_the_relaxed_bare_face": "each element's outermost atom lies at a depth of 0.0 Å for B and 0.1 Å for Ni", "note": "The lattice lengths are the unstrained crystal's, and the bare levels the strained film's.", "bare_work_function_eV": 4.89}, "fit": "8 cells of NiB(110) on 3 of CoAsS(010), with [1-10] along [101], in 92.1 Å² and 272 atoms; the film is strained by −0.3% and −0.7% in the plane and +0.7% along its normal", "values": {"electron_barrier_eV": 0.76, "hole_barrier_eV": 0.99, "work_of_separation_J_per_m2": 1.7, "shortest_distance_across_A": 2.09, "interface_dipole_eV": -0.2}, "standard_errors": {}, "definitions": {"electron_barrier_eV": "The substrate's conduction edge less the Fermi level.", "hole_barrier_eV": "The Fermi level less the substrate's valence edge.", "work_of_separation_J_per_m2": "The energy to part the interface into two relaxed slabs, with the film still strained.", "shortest_distance_across_A": "The shortest distance between an atom of the substrate and one of the film.", "interface_dipole_eV": "How far joining raises the film's levels against the substrate's, from where a common vacuum level puts them."}, "search": ["the learned potential PET-MAD, with D3's dispersion, relaxed 32 placings, and has a work of separation of 2.03 J/m² for this one, against its own bare slabs", "CoAsS ends, before relaxing and in one cell of its face, in S₂, Co₂ at 0.6 Å, As₂ at 1.3 Å, As₂ at 2.8 Å", "NiB ends, before relaxing and in one cell of its face, in Ni, B at 0.8 Å, B at 1.1 Å, Ni at 1.9 Å"], "other_endings": [], "bonding": "shortest distance across 2.09 Å (Ni–S, the film's atom first); contacts within 1.17 times their covalent radii and 0.7 Å of both atoms' shortest: Ni–S 8.7 per nm² at 2.09–2.52 Å, Ni–Co 4.3 per nm² at 2.56–2.65 Å", "structure": {"cell_A": [[5.539, 5.544, 0.0], [-11.077, 5.544, 0.0], [0.0, 0.0, 46.08]], "symbols": "S S Co Co As As As As Co Co S S S S Co Co As As As As Co Co S S S S Co Co As As As As Co Co S S S S Co Co As As As As Co Co S S S S Co Co As As As As Co Co S S S S Co Co As As As As Co Co S S S S Co Co As As As As Co Co S S S S Co Co As As As As Co Co S S S S Co Co As As As As Co Co S S S S Co Co As As As As Co Co S S S S Co Co As As As As Co Co S S S S Co Co As As As As Co Co S S Ni B B Ni Ni B B Ni Ni B B Ni Ni B B Ni Ni B B Ni Ni B B Ni Ni B B Ni Ni B B Ni Ni B B Ni Ni B B Ni Ni B B Ni Ni B B Ni Ni B B Ni Ni B B Ni Ni B B Ni Ni B B Ni Ni B B Ni Ni B B Ni Ni B B Ni Ni B B Ni Ni B B Ni Ni B B Ni Ni B B Ni Ni B B Ni Ni B B Ni Ni B B Ni Ni B B Ni Ni B B Ni Ni B B Ni Ni B B Ni Ni B B Ni Ni B B Ni", "substrate_atoms": 144, "positions_from_the_learned_potential_A": [[-7.56, 4.84, 7.02], [-4.8, 9.02, 7.02], [-5.57, 10.98, 7.7], [-2.8, 8.42, 7.7], [-3.44, 6.22, 8.21], [-0.67, 7.64, 8.21], [-6.21, 4.87, 9.77], [-3.44, 8.99, 9.77], [-2.77, 5.59, 10.47], [-5.54, 8.27, 10.47], [-4.86, 6.21, 11.06], [-2.09, 7.65, 11.06], [-7.64, 4.89, 12.51], [-4.87, 8.97, 12.51], [-5.54, 11.06, 13.13], [-2.77, 8.34, 13.13], [-3.42, 6.21, 13.84], [-0.65, 7.65, 13.84], [-6.19, 4.88, 15.29], [-3.42, 8.98, 15.29], [-2.77, 5.57, 16.01], [-5.54, 8.29, 16.01], [-4.87, 6.2, 16.62], [-2.1, 7.66, 16.62], [-7.64, 4.89, 18.06], [-4.87, 8.97, 18.06], [-5.54, 11.06, 18.68], [-2.77, 8.34, 18.68], [-3.42, 6.21, 19.39], [-0.65, 7.65, 19.39], [-6.19, 4.88, 20.84], [-3.42, 8.98, 20.84], [-2.77, 5.57, 21.56], [-5.54, 8.29, 21.56], [-4.87, 6.2, 22.17], [-2.1, 7.66, 22.17], [-7.64, 4.89, 23.61], [-4.87, 8.98, 23.61], [-5.55, 11.05, 24.24], [-2.78, 8.37, 24.21], [-3.43, 6.22, 24.88], [-0.66, 7.64, 24.87], [-6.26, 4.84, 26.42], [-3.49, 9.02, 26.44], [-2.81, 5.6, 26.99], [-5.58, 8.22, 27.01], [-4.8, 6.24, 27.53], [-2.04, 7.63, 27.58], [3.51, 4.84, 7.02], [0.74, 3.47, 7.02], [-0.03, 5.44, 7.7], [2.74, 2.87, 7.7], [-8.97, 6.22, 8.21], [-6.21, 7.64, 8.21], [-6.21, 10.41, 9.77], [2.1, 3.44, 9.77], [-8.31, 5.59, 10.47], [-0.01, 2.73, 10.47], [-10.4, 6.21, 11.06], [-7.63, 7.65, 11.06], [3.44, 4.89, 12.51], [0.67, 3.43, 12.51], [0.0, 5.52, 13.13], [2.77, 2.8, 13.13], [-8.96, 6.21, 13.84], [-6.19, 7.65, 13.84], [-6.19, 10.42, 15.29], [2.12, 3.44, 15.29], [-8.3, 5.57, 16.01], [0.0, 2.74, 16.01], [-10.41, 6.2, 16.62], [-7.64, 7.66, 16.62], [3.44, 4.89, 18.06], [0.67, 3.43, 18.06], [0.0, 5.52, 18.68], [2.77, 2.8, 18.68], [-8.96, 6.21, 19.39], [-6.19, 7.65, 19.39], [-6.19, 10.42, 20.84], [2.12, 3.44, 20.84], [-8.3, 5.57, 21.56], [0.0, 2.74, 21.56], [-10.41, 6.2, 22.17], [-7.64, 7.66, 22.17], [3.44, 4.88, 23.63], [0.68, 3.43, 23.63], [0.0, 5.49, 24.22], [2.77, 2.82, 24.24], [-8.97, 6.23, 24.91], [-6.2, 7.65, 24.89], [4.82, 4.84, 26.48], [2.08, 3.49, 26.55], [-8.36, 5.61, 27.04], [-0.02, 2.68, 27.06], [-10.35, 6.21, 27.67], [-7.53, 7.56, 27.59], [-2.03, 4.84, 7.02], [-4.8, 3.47, 7.02], [-5.57, 5.44, 7.7], [-2.8, 2.87, 7.7], [2.1, 6.22, 8.21], [-0.67, 2.1, 8.21], [-0.67, 4.87, 9.77], [-3.44, 3.44, 9.77], [2.76, 5.59, 10.47], [-0.01, 8.27, 10.47], [0.68, 6.21, 11.06], [-2.09, 2.11, 11.06], [-2.1, 4.89, 12.51], [-4.87, 3.43, 12.51], [-5.54, 5.52, 13.13], [-2.77, 2.8, 13.13], [2.12, 6.21, 13.84], [-0.65, 2.11, 13.84], [-0.65, 4.88, 15.29], [-3.42, 3.44, 15.29], [2.77, 5.57, 16.01], [0.0, 8.29, 16.01], [0.67, 6.2, 16.62], [-2.1, 2.12, 16.62], [-2.1, 4.89, 18.06], [-4.87, 3.43, 18.06], [-5.54, 5.52, 18.68], [-2.77, 2.8, 18.68], [2.12, 6.21, 19.39], [-0.65, 2.11, 19.39], [-0.65, 4.88, 20.84], [-3.42, 3.44, 20.84], [2.77, 5.57, 21.56], [0.0, 8.29, 21.56], [0.67, 6.2, 22.17], [-2.1, 2.12, 22.17], [-2.09, 4.88, 23.6], [-4.86, 3.44, 23.6], [-5.55, 5.5, 24.21], [-2.77, 2.81, 24.22], [2.13, 6.21, 24.93], [-0.65, 2.1, 24.93], [-0.69, 4.82, 26.44], [-3.46, 3.47, 26.42], [2.73, 5.63, 27.09], [-0.05, 8.24, 26.97], [0.72, 6.26, 27.56], [-2.03, 2.14, 27.71], [-2.57, 1.5, 39.06], [-1.2, 2.87, 38.58], [3.28, 5.28, 38.32], [-0.83, 1.17, 37.4], [2.27, 6.34, 36.59], [-1.9, 2.17, 35.85], [-0.19, 1.8, 35.48], [3.94, 5.94, 34.72], [-1.25, 2.82, 33.93], [-2.65, 1.42, 33.16], [-0.95, 1.04, 32.79], [3.19, 5.19, 32.05], [-1.97, 2.06, 31.25], [2.19, 6.24, 30.43], [3.88, 5.88, 30.09], [-0.25, 1.73, 29.43], [0.2, 4.28, 39.06], [1.57, 5.65, 38.58], [0.51, 2.51, 38.32], [1.94, 3.94, 37.4], [-0.5, 3.57, 36.59], [0.87, 4.95, 35.85], [2.58, 4.57, 35.48], [1.17, 3.17, 34.72], [1.52, 5.59, 33.94], [0.11, 4.19, 33.17], [1.82, 3.81, 32.79], [0.42, 2.41, 32.04], [0.78, 4.81, 31.26], [-0.59, 3.48, 30.37], [1.11, 3.13, 30.05], [2.49, 4.55, 29.45], [-4.65, 3.58, 39.06], [-3.28, 4.95, 38.58], [1.2, 7.36, 38.32], [-2.91, 3.25, 37.4], [-5.35, 2.88, 36.59], [-3.98, 4.25, 35.85], [-2.27, 3.88, 35.48], [-3.68, 2.48, 34.72], [-3.34, 4.9, 33.93], [-4.74, 3.5, 33.15], [-3.03, 3.12, 32.79], [1.11, 7.26, 32.05], [-4.07, 4.14, 31.25], [-5.44, 2.81, 30.39], [-3.72, 2.41, 30.15], [-2.37, 3.73, 29.41], [-1.88, 6.36, 39.06], [-0.51, 7.73, 38.58], [-1.57, 4.58, 38.32], [-0.14, 6.02, 37.4], [-2.58, 5.65, 36.59], [-1.21, 7.02, 35.85], [0.5, 6.65, 35.48], [-0.91, 5.25, 34.72], [-0.57, 7.67, 33.93], [-1.98, 6.27, 33.16], [-0.27, 5.88, 32.8], [-1.65, 4.48, 32.05], [-1.33, 6.9, 31.27], [-2.65, 5.53, 30.34], [-0.97, 5.16, 30.09], [0.41, 6.57, 29.62], [-6.73, 5.66, 39.06], [-5.36, 7.03, 38.58], [-6.42, 3.89, 38.32], [-4.98, 5.33, 37.4], [-7.43, 4.96, 36.59], [-6.05, 6.33, 35.85], [-4.34, 5.96, 35.48], [-5.76, 4.55, 34.72], [-5.41, 6.98, 33.93], [-6.82, 5.58, 33.15], [-5.12, 5.2, 32.78], [-6.52, 3.8, 32.03], [-6.2, 6.24, 31.24], [-7.53, 4.89, 30.28], [-5.84, 4.49, 30.08], [-4.44, 5.85, 29.58], [-3.96, 8.43, 39.06], [-8.13, 4.26, 38.58], [-3.65, 6.66, 38.32], [-2.21, 8.1, 37.4], [-4.66, 7.73, 36.59], [-3.28, 9.1, 35.85], [-1.57, 8.73, 35.48], [-2.99, 7.33, 34.72], [-8.18, 4.21, 33.93], [-4.05, 8.35, 33.14], [-2.35, 7.97, 32.78], [-3.76, 6.58, 32.04], [-3.41, 9.03, 31.2], [-4.75, 7.65, 30.39], [-3.04, 7.26, 30.14], [-1.68, 8.6, 29.49], [-8.8, 7.74, 39.06], [-7.43, 9.11, 38.58], [-8.49, 5.97, 38.32], [-7.06, 7.4, 37.4], [-9.5, 7.03, 36.59], [-8.13, 8.41, 35.85], [-6.42, 8.04, 35.48], [-7.83, 6.63, 34.72], [-7.48, 9.06, 33.93], [-8.88, 7.66, 33.16], [-7.19, 7.29, 32.78], [-8.6, 5.89, 32.04], [-8.24, 8.34, 31.22], [-9.6, 6.97, 30.44], [-7.91, 6.6, 30.1], [-6.52, 7.98, 29.45], [-6.03, 10.51, 39.06], [-10.2, 6.34, 38.58], [-5.72, 8.74, 38.32], [-4.29, 10.18, 37.4], [-6.73, 9.81, 36.59], [-10.9, 5.64, 35.85], [-9.19, 5.27, 35.48], [-5.06, 9.41, 34.72], [-10.25, 6.29, 33.93], [-6.11, 10.43, 33.15], [-4.42, 10.05, 32.77], [-5.82, 8.66, 32.01], [-11.01, 5.54, 31.22], [-6.84, 9.74, 30.32], [-5.13, 9.34, 30.02], [-9.31, 5.23, 29.44]], "relaxed_positions_A": [[-7.56, 4.84, 7.02], [-4.8, 9.02, 7.02], [-5.57, 10.98, 7.7], [-2.8, 8.42, 7.7], [-3.44, 6.22, 8.21], [-0.67, 7.64, 8.21], [-6.21, 4.87, 9.77], [-3.44, 8.99, 9.77], [-2.77, 5.59, 10.47], [-5.54, 8.27, 10.47], [-4.86, 6.21, 11.06], [-2.09, 7.65, 11.06], [-7.64, 4.89, 12.51], [-4.87, 8.97, 12.51], [-5.54, 11.06, 13.13], [-2.77, 8.34, 13.13], [-3.42, 6.21, 13.84], [-0.65, 7.65, 13.84], [-6.19, 4.88, 15.29], [-3.42, 8.98, 15.29], [-2.77, 5.57, 16.01], [-5.54, 8.29, 16.01], [-4.87, 6.2, 16.62], [-2.1, 7.66, 16.62], [-7.64, 4.89, 18.06], [-4.87, 8.97, 18.06], [-5.54, 11.06, 18.68], [-2.77, 8.34, 18.68], [-3.42, 6.21, 19.39], [-0.65, 7.65, 19.39], [-6.19, 4.88, 20.84], [-3.42, 8.98, 20.84], [-2.77, 5.57, 21.56], [-5.54, 8.29, 21.56], [-4.87, 6.2, 22.17], [-2.1, 7.66, 22.17], [-7.64, 4.89, 23.61], [-4.87, 8.98, 23.61], [-5.54, 11.05, 24.24], [-2.78, 8.35, 24.23], [-3.43, 6.21, 24.91], [-0.66, 7.64, 24.89], [-6.22, 4.84, 26.42], [-3.44, 9.0, 26.44], [-2.78, 5.59, 27.03], [-5.55, 8.24, 27.0], [-4.78, 6.25, 27.54], [-2.01, 7.62, 27.59], [3.51, 4.84, 7.02], [0.74, 3.47, 7.02], [-0.03, 5.44, 7.7], [2.74, 2.87, 7.7], [-8.97, 6.22, 8.21], [-6.21, 7.64, 8.21], [-6.21, 10.41, 9.77], [2.1, 3.44, 9.77], [-8.31, 5.59, 10.47], [-0.01, 2.73, 10.47], [-10.4, 6.21, 11.06], [-7.63, 7.65, 11.06], [3.44, 4.89, 12.51], [0.67, 3.43, 12.51], [0.0, 5.52, 13.13], [2.77, 2.8, 13.13], [-8.96, 6.21, 13.84], [-6.19, 7.65, 13.84], [-6.19, 10.42, 15.29], [2.12, 3.44, 15.29], [-8.3, 5.57, 16.01], [0.0, 2.74, 16.01], [-10.41, 6.2, 16.62], [-7.64, 7.66, 16.62], [3.44, 4.89, 18.06], [0.67, 3.43, 18.06], [0.0, 5.52, 18.68], [2.77, 2.8, 18.68], [-8.96, 6.21, 19.39], [-6.19, 7.65, 19.39], [-6.19, 10.42, 20.84], [2.12, 3.44, 20.84], [-8.3, 5.57, 21.56], [0.0, 2.74, 21.56], [-10.41, 6.2, 22.17], [-7.64, 7.66, 22.17], [3.44, 4.89, 23.62], [0.67, 3.43, 23.62], [0.0, 5.5, 24.24], [2.77, 2.82, 24.24], [-8.96, 6.22, 24.92], [-6.19, 7.64, 24.9], [4.86, 4.85, 26.46], [2.12, 3.48, 26.51], [-8.32, 5.61, 27.04], [0.01, 2.7, 27.05], [-10.32, 6.21, 27.65], [-7.49, 7.56, 27.58], [-2.03, 4.84, 7.02], [-4.8, 3.47, 7.02], [-5.57, 5.44, 7.7], [-2.8, 2.87, 7.7], [2.1, 6.22, 8.21], [-0.67, 2.1, 8.21], [-0.67, 4.87, 9.77], [-3.44, 3.44, 9.77], [2.76, 5.59, 10.47], [-0.01, 8.27, 10.47], [0.68, 6.21, 11.06], [-2.09, 2.11, 11.06], [-2.1, 4.89, 12.51], [-4.87, 3.43, 12.51], [-5.54, 5.52, 13.13], [-2.77, 2.8, 13.13], [2.12, 6.21, 13.84], [-0.65, 2.11, 13.84], [-0.65, 4.88, 15.29], [-3.42, 3.44, 15.29], [2.77, 5.57, 16.01], [0.0, 8.29, 16.01], [0.67, 6.2, 16.62], [-2.1, 2.12, 16.62], [-2.1, 4.89, 18.06], [-4.87, 3.43, 18.06], [-5.54, 5.52, 18.68], [-2.77, 2.8, 18.68], [2.12, 6.21, 19.39], [-0.65, 2.11, 19.39], [-0.65, 4.88, 20.84], [-3.42, 3.44, 20.84], [2.77, 5.57, 21.56], [0.0, 8.29, 21.56], [0.67, 6.2, 22.17], [-2.1, 2.12, 22.17], [-2.09, 4.88, 23.61], [-4.87, 3.43, 23.61], [-5.55, 5.5, 24.22], [-2.77, 2.81, 24.23], [2.13, 6.21, 24.94], [-0.65, 2.1, 24.93], [-0.66, 4.84, 26.45], [-3.45, 3.47, 26.43], [2.77, 5.63, 27.11], [-0.03, 8.24, 26.99], [0.75, 6.27, 27.57], [-2.01, 2.16, 27.7], [-2.56, 1.49, 39.1], [-1.19, 2.86, 38.62], [3.29, 5.26, 38.36], [-0.81, 1.15, 37.44], [2.28, 6.33, 36.63], [-1.88, 2.16, 35.9], [-0.18, 1.79, 35.53], [3.95, 5.93, 34.76], [-1.22, 2.82, 33.97], [-2.63, 1.42, 33.18], [-0.92, 1.03, 32.82], [3.21, 5.17, 32.08], [-1.93, 2.06, 31.25], [2.23, 6.24, 30.44], [3.9, 5.88, 30.08], [-0.22, 1.75, 29.42], [0.21, 4.26, 39.1], [1.58, 5.63, 38.62], [0.52, 2.49, 38.36], [1.96, 3.93, 37.44], [-0.49, 3.56, 36.63], [0.88, 4.93, 35.9], [2.59, 4.56, 35.53], [1.18, 3.16, 34.76], [1.54, 5.6, 33.97], [0.14, 4.19, 33.19], [1.85, 3.81, 32.83], [0.45, 2.4, 32.08], [0.82, 4.82, 31.29], [-0.54, 3.51, 30.34], [1.15, 3.12, 30.12], [2.5, 4.54, 29.45], [-4.64, 3.57, 39.1], [-3.27, 4.94, 38.62], [1.21, 7.34, 38.36], [-2.89, 3.23, 37.44], [-5.34, 2.86, 36.63], [-3.96, 4.24, 35.9], [-2.25, 3.87, 35.53], [-3.67, 2.46, 34.76], [-3.31, 4.9, 33.96], [-4.72, 3.49, 33.17], [-3.0, 3.12, 32.81], [1.12, 7.26, 32.08], [-4.04, 4.14, 31.24], [-5.36, 2.85, 30.32], [-3.65, 2.42, 30.16], [-2.3, 3.76, 29.42], [-1.87, 6.34, 39.1], [-0.5, 7.71, 38.62], [-1.56, 4.57, 38.36], [-0.12, 6.01, 37.44], [-2.57, 5.64, 36.63], [-1.19, 7.01, 35.9], [0.52, 6.64, 35.53], [-0.9, 5.24, 34.76], [-0.55, 7.67, 33.95], [-1.96, 6.26, 33.18], [-0.24, 5.89, 32.82], [-1.64, 4.48, 32.08], [-1.3, 6.9, 31.27], [-2.59, 5.54, 30.33], [-0.91, 5.18, 30.09], [0.47, 6.59, 29.62], [-6.71, 5.65, 39.1], [-5.34, 7.02, 38.62], [-6.4, 3.88, 38.36], [-4.97, 5.31, 37.44], [-7.41, 4.94, 36.63], [-6.04, 6.32, 35.9], [-4.33, 5.95, 35.53], [-5.74, 4.54, 34.76], [-5.39, 6.98, 33.96], [-6.79, 5.57, 33.16], [-5.09, 5.2, 32.8], [-6.49, 3.79, 32.05], [-6.16, 6.23, 31.22], [-7.5, 4.9, 30.23], [-5.8, 4.52, 30.06], [-4.36, 5.86, 29.56], [-3.94, 8.42, 39.1], [-8.11, 4.25, 38.62], [-3.63, 6.65, 38.36], [-2.2, 8.08, 37.44], [-4.64, 7.72, 36.63], [-3.27, 9.09, 35.9], [-1.56, 8.72, 35.53], [-2.97, 7.31, 34.76], [-8.15, 4.21, 33.96], [-4.02, 8.35, 33.15], [-2.32, 7.98, 32.79], [-3.74, 6.56, 32.07], [-3.38, 9.02, 31.19], [-4.71, 7.66, 30.36], [-2.99, 7.27, 30.14], [-1.6, 8.62, 29.48], [-8.79, 7.73, 39.1], [-7.42, 9.1, 38.62], [-8.48, 5.96, 38.36], [-7.04, 7.39, 37.44], [-9.49, 7.02, 36.63], [-8.12, 8.4, 35.9], [-6.41, 8.03, 35.53], [-7.82, 6.62, 34.76], [-7.45, 9.06, 33.97], [-8.85, 7.65, 33.18], [-7.16, 7.28, 32.8], [-8.57, 5.86, 32.08], [-8.2, 8.34, 31.24], [-9.57, 6.96, 30.45], [-7.88, 6.6, 30.11], [-6.5, 7.98, 29.46], [-6.02, 10.5, 39.1], [-10.19, 6.33, 38.62], [-5.71, 8.73, 38.36], [-4.28, 10.16, 37.44], [-6.72, 9.79, 36.63], [-10.88, 5.63, 35.9], [-9.18, 5.25, 35.53], [-5.05, 9.39, 34.76], [-10.23, 6.29, 33.97], [-6.09, 10.42, 33.17], [-4.39, 10.05, 32.8], [-5.79, 8.64, 32.05], [-11.0, 5.54, 31.22], [-6.81, 9.74, 30.3], [-5.11, 9.35, 30.03], [-9.29, 5.24, 29.45]], "largest_force_eV_per_A": 0.035}, "notes_on_the_results": {"warnings": ["Alone, the slab of NiB has rearranged, moving an atom of B by 1.2 Å. Its bare levels are that slab's, and the work is measured against it.", "The joined cell is the search's own, and wasn't started again from the lower bare film, so it may not be the lowest. A lower one would have a higher work, and could have another line-up and dipole.", "The comparison with measurements had each search's own bare slabs and joined cell, so it doesn't test a work that is found this way.", "The comparison with measurements had no search of the whole zone, and took every spin–orbit shift from r²SCAN, so it doesn't test how the edges of CoAsS are found here."]}, "run_times": ["structure search with the learned potential PET-MAD and D3 (272 atoms): 509 s on 16 vCPUs (AMD EPYC).", "r²SCAN+rVV10 potentials and edges of a bulk crystal in our DFT code (12 atoms): 11 s on 16 vCPUs (Intel Xeon).", "HSE06 band edges of a bulk crystal in our DFT code (12 atoms): 16 s on 16 vCPUs (AMD EPYC).", "r²SCAN+rVV10 relaxation of a slab in our DFT code, 3 runs (128 to 272 atoms): 208 to 1,302 s each on 16 vCPUs (AMD EPYC, Intel Xeon).", "r²SCAN+rVV10 single point of a slab in our DFT code (272 atoms): 426 s on 60 vCPUs (AMD EPYC).", "r²SCAN+rVV10 single point of a slab in our DFT code, 2 runs (128 to 144 atoms): 247 to 851 s each on 16 vCPUs (Intel Xeon).", "r²SCAN+rVV10 relaxation of the film that starts from the table's slab in our DFT code (128 atoms): 64 s on 16 vCPUs (Intel Xeon).", "r²SCAN+rVV10 single point of the film that starts from the table's slab in our DFT code (128 atoms): 116 s on 16 vCPUs (Intel Xeon).", "HSE06 band edges of CoAsS, at listed points and over the zone, in our DFT code (12 atoms): 25 s on 16 vCPUs (Intel Xeon)."]}